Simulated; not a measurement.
{"reaction": "SiH2(N(CH3)2)(OCH3) + CH3OH → SiH(N(CH3)2)(OCH3)2 + H2", "what": "Protolysis in the gas: the CH3O of CH3OH takes the place of H on Si, and that leaves with its H.", "about": "One reaction of two uncharged molecules in the gas. The first is a precursor for atomic layer or chemical vapour deposition, a fragment of one or the product of its earlier exchanges, and the other a co-reactant, etchant, by-product or radical that it may meet. Such reactions run where doses overlap, and are only analogues of those on a surface. The reaction was listed by rule, so the same pair may react faster in another way, and its molecules may never have been made. Each is taken as a monomer, though some, such as BH3 and many of Al's, dimerise. Formulas show which atoms are joined, and no multiple bonds.", "method": {"program": "PySCF 2.15.1, in Gaussian basis sets with density fitting. Elements beyond Kr have scalar-relativistic core potentials, and lighter ones no relativity.", "search": "The learned potential OrbMol-v2 searched each molecule's shapes, conformers and spins. It sought the path from random guesses with the bonds half made, and by drawing the free molecules together, and followed each saddle down on both sides. Isomers of one complex are taken to interconvert freely.", "structures": "The lowest few forms of each molecule and the lowest path's saddles were relaxed in ωB97X-D3(BJ), in def2-TZVP with def2-SVP on C and H. So were that path's intermediates, and the reactants' complex and the deepest one where the potential binds them by over 34 kJ/mol, in one whole spin. That functional also gave the harmonic vibrations (by finite differences), the dipoles, the Mayer bond orders and the Hirshfeld charges, whose free atoms are spherical, spin-restricted Hartree–Fock ones.", "energies": "Single points on those structures in def2-TZVPD, with no counterpoise correction. ωB97M-V is the main method, and each molecule has the spin that is lowest in it. Open shells are unrestricted, and so is a singlet saddle, pair's complex or molecule with a partly filled d shell, where ωB97X-D3(BJ) finds that lower. Those states were tested for stability only in that functional, from which the others start. The d⁰ molecules of Cr, Ru and Os were tested too, unless a doubt says otherwise, but are taken as open shells only where all four functionals prefer that by 8 kJ/mol or more, since exact exchange favours it. Other singlet molecules are restricted and untested. r²SCAN has no exact exchange, and usually puts barriers too low. Spin–orbit coupling is left out, but for the levels of free O, OH and halogen atoms, which are from separate first-order PBE0 runs in our DFT code.", "CCSD(T)": "On restricted Hartree–Fock orbitals with a frozen core, in def2-TZVPP, plus MP2's change on going to def2-QZVPP. It isn't extrapolated to a complete basis. Transition metals' outer s and p shells, and the d shells of Ga to Br and In to I, are correlated in these valence bases with no counterpoise correction, which overbinds their saddles and complexes (by up to 26 kJ/mol, or 39%, in a few tests in MP2).", "thermal_terms": "Ideal gases at 1 bar, of rigid rotors with unscaled harmonic vibrations, each in one conformer. The entropy of modes under about 100 cm⁻¹ is damped by Grimme's formula. All the methods share these terms.", "rates": "Transition-state theory from the free reactants over each saddle, with Eckart's tunnelling. That is in series with their meeting, as hard spheres 5 Å across, and with the products' parting, by detailed balance with such a meeting (or for a single product, with its falling apart at kT/h). They're forward rates, in the limit of high pressure, with any complex in a steady state. An error of 10 kJ/mol changes one eightfold at 300 °C. The shared entropies' error can be tenfold too, and isn't in the spread."}, "known_errors": ["Against measurements on small molecules, ωB97M-V missed three of our five marks. Its reaction enthalpies are off by 7 kJ/mol on average (8%) in 27 cases with no transition metal, which passed, and by 20 (24%) in 14 with one, which missed. Its 16 rates of abstraction are off threefold on average, which passed. Its 12 other rates are off twentyfold, and their changes between like cases by 106%, which missed. The worst are its only two of transition metals: Ti(NMe2)4 with NH3 is ten million times too slow, for no known reason, and Fe(CO)4 with H2, which changes spin, 20,000 times too fast. Its 20 activation energies are off by 7 kJ/mol (42%), which missed. In that order CCSD(T), which lacks that Ti case, is off by 6%, 16%, elevenfold, eightfold and 21%. Four more cases have no calculated rate. Nearly all the rates are of silanes and germanes, and none is of Mo, W, Ru, Rh or Ir, nor of an exchange between centres, a silylation, an addition to an oxo or a transfer of O.", "In 47 random cases with a rate, most of them small, a separate search from other random starts gave one over ten times higher in 1 (2%), by 300,000 times, and over ten times lower in 2.", "DFT refines only the potential's lowest saddle for a stage, unless that fails. "], "molecules": {"SiH2(N(CH3)2)(OCH3)": {"spin": "singlet", "reacting_bonds": ["Si–H 1.49 Å, order 0.95"], "charges_e": ["Si +0.41"], "dipole_D": 1.98, "symmetry_number": 1}, "CH3OH": {"spin": "singlet", "reacting_bonds": ["H–O 0.96 Å, order 0.98"], "dipole_D": 1.78, "symmetry_number": 1}, "SiH(N(CH3)2)(OCH3)2": {"spin": "singlet", "reacting_bonds": ["Si–O 1.64 Å, order 1.19"], "charges_e": ["Si +0.46"], "dipole_D": 1.06, "symmetry_number": 1}, "H2": {"spin": "singlet", "reacting_bonds": ["H–H 0.76 Å, order 1.00"], "dipole_D": 0.0, "symmetry_number": 2}}, "reaction_enthalpy_at_298_K_kJ_mol": {"ωB97M-V": -110.5, "PW6B95-D3(BJ)": -108.4, "PBE0-D3(BJ)": -101.7, "r²SCAN-D4": -115.3, "CCSD(T)": -110.8, "range": "13.6 kJ/mol, 12% of their mean size", "signs": "agree"}, "of_which_zero_point_kJ_mol": -17.4, "reaction_entropy_at_298_K_J_mol_K": -46.9, "ωB97M-V_reaction_free_energy_at_1_bar_kJ_mol": {"100 °C": -92.6, "200 °C": -87.6, "300 °C": -82.8, "400 °C": -78.2}, "paths": [{"whole_spin": "singlet", "tries": 208, "path": "The lowest found. A lower one may exist.", "stages": [{"saddle_between": "the reactants' complex and the products' complex, by descents on the potential, whose saddle is like this one", "imaginary_mode_cm-1": "1161i", "enthalpy_over_the_free_reactants_at_298_K_kJ_mol": {"ωB97M-V": 99.7, "PW6B95-D3(BJ)": 99.6, "PBE0-D3(BJ)": 93.0, "r²SCAN-D4": 86.1, "CCSD(T)": 105.9, "range": "19.8 kJ/mol, 20% of their mean size", "signs": "agree"}, "of_which_zero_point_kJ_mol": -3.8, "entropy_at_298_K_J_mol_K": -173.9, "parting": ["Si–H 1.79 Å, order 0.48", "H–O 1.14 Å, order 0.51"], "forming": ["Si–O 1.85 Å, order 0.64", "H–H 1.12 Å, order 0.39"], "other_bonds_between_the_two": ["Si–H 1.89 Å, order 0.15"], "charge_on_the_first_reactants_atoms_e": -0.1, "structure_Å": "C 0.00 0.00 0.00; H 0.74 0.78 0.23; H -0.81 0.46 -0.59; H -0.42 -0.37 0.95; O 0.59 -1.09 -0.68; Si 1.34 -1.00 -2.16; H 0.27 0.37 -2.60; H 2.00 -2.34 -2.13; N 2.69 0.00 -2.51; C 4.04 -0.55 -2.51; H 4.54 -0.34 -3.47; H 4.65 -0.10 -1.71; H 4.02 -1.63 -2.36; C 2.68 1.43 -2.72; H 1.65 1.81 -2.73; H 3.23 1.96 -1.91; H 3.16 1.69 -3.68; C -0.69 -2.65 -3.24; H -0.07 -3.53 -3.02; H -1.36 -2.46 -2.39; H -1.29 -2.84 -4.15; O 0.17 -1.53 -3.49; H -0.14 -0.47 -3.21"}]}], "rates": {"°C": [100, 200, 300, 400], "log10_rate_constant_cm3_per_molecule_and_s": {"ωB97M-V": [-29.1, -26.2, -24.2, -22.8], "PW6B95-D3(BJ)": [-29.1, -26.2, -24.2, -22.8], "PBE0-D3(BJ)": [-28.2, -25.5, -23.6, -22.3], "r²SCAN-D4": [-27.2, -24.7, -23.0, -21.8], "CCSD(T)": [-30.0, -26.9, -24.8, -23.3], "range": [2.8, 2.2, 1.8, 1.5]}, "ωB97M-V_log10_chance_per_collision": [-19.7, -16.9, -15.0, -13.6], "ωB97M-V_limited_at_300_°C_by": "a saddle", "ωB97M-V_tunnelling_factor_at_the_highest_saddle": [2.7, 1.8, 1.5, 1.3]}, "run_times": ["search over shapes, conformers and spins, with the learned potential OrbMol-v2, 4 runs (2 to 21 atoms): 12 to 57 s each on 4 vCPUs (AMD EPYC, Intel Xeon).", "ωB97X-D3(BJ) relaxations and vibrations, and single points in four functionals, in PySCF, 2 runs (17 to 21 atoms): 350 to 1,013 s each on 8 vCPUs (AMD EPYC).", "ωB97X-D3(BJ) relaxations and vibrations, and single points in four functionals, in PySCF, 2 runs (2 to 6 atoms): 8 to 31 s each on 4 vCPUs (AMD EPYC).", "search for a reaction's path, with the learned potential OrbMol-v2, 2 runs (23 atoms): 803 to 830 s each on 16 vCPUs (AMD EPYC).", "ωB97X-D3(BJ) saddle search and vibrations, and single points in four functionals, in PySCF (23 atoms): 1,921 s on 8 vCPUs (AMD EPYC).", "CCSD(T) in a triple-zeta basis, and MP2 in that and a quadruple-zeta one, in PySCF, 2 runs (21 to 23 atoms): 3,170 to 7,224 s each on 32 vCPUs (AMD EPYC).", "CCSD(T) in a triple-zeta basis, and MP2 in that and a quadruple-zeta one, in PySCF (17 atoms): 1,200 s on 16 vCPUs (AMD EPYC).", "CCSD(T) in a triple-zeta basis, and MP2 in that and a quadruple-zeta one, in PySCF, 2 runs (2 to 6 atoms): 4 to 21 s each on 4 vCPUs (AMD EPYC)."]}